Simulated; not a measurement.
{"series": "Thermal ALD on Mo(321) with Al(CH3)3", "what_changes": "the metal's precursor", "about": "These values are gathered from the members' own records, and the series may have further members that aren't given here. A pair of members is compared in the methods that have both. The methods disagree on it if two put it in opposite orders, each by more than any stated margin, and it's otherwise too close to tell if one is within that margin. Signs are counted likewise. A percentage is null where the mean size is within the margin. Agreement between methods doesn't show that they're right.", "quantities": [{"quantity": "the lowest temperature at which the film grows, limited or not, in K", "methods_and_checks": ["Our own mean-field simulations of thermal ALD on one face of the film, every 25 °C from 50 to 650 °C, with rate constants from plane-wave DFT: rev-vdW-DF2's structures and vibrations, and each functional's single points. Doses are 10 Pa of the precursor for 2 s and 100 Pa of each co-reactant for 10 s. optB88-vdW is close kin to rev-vdW-DF2, and RPBE has no dispersion, which can give a molecule a false barrier to landing. The model has only the film's own surface and buries free carbon only where a quantity says so, so it can miss the decomposition that ends a real window. It assumes that by-products never return, so that an uphill cycle can run, that a dose of Si or B limits itself, and that just one layer of a compound film can react in a cycle, and mixes freely. It also assumes that H and a co-reactant's own species don't crowd the precursor's, though in DFT's layers they do. Many windows rest on that, so a note gives rev-vdW-DF2's value with shared crowding where it differs. Each cycle has its own list of steps, whose choice can change a carbon-bearing precursor's growth hundreds of times, and decide whether there is any. A full layer can jam, since a step's products need their whole size in it, which can give a false lack of growth. Growth can be very sensitive to those sizes: making one residue 7% smaller cut one cycle's a hundredfold, and giving fragments that differ only in H their own sizes, in place of one, moved some onsets by over 200 K, in several functionals alike. Growth counts as the film's where it's near its composition, the precursor doesn't go on depositing with its residues, and no one foreign solid stays favoured, with over one atom a nm² of its foreign elements on the face, through all the doses (in unlimited growth, the precursor's) of the last cycle, or of most of the last ones where they swing. One usually is after some dose, so a real film may be impure. Growth doesn't count as self-limited where a longer dose of the precursor, or of a co-reactant with Al or Zn, was found to raise the deposit steeply, to several layers. All four functionals put every checked deposition from a halide, a carbonyl or RuO4 too far uphill, by about half of its enthalpy's mean size, so a lack of growth, or etching, may be false even where they agree. This model missed our pass mark against published processes (70% of each outcome right, and temperatures within 50 K, better than guessing their median and 75% in order). So did an earlier version, whose cases guided its changes. It ran at its own doses, on flat faces, and is fitted to no case, but wasn't built blind to any. Growth counted, self-limited or not, at any temperature that the paper tried, unless one foreign solid stayed favoured. The figures are rev-vdW-DF2's. Its new cases are too few for a pass. Of 6 processes that grew the metal, it grew it in 3, but all of those are just old cases with one more dose. In 6 that grew an oxide or a nitride, it grew no metal, but nothing else either. For 7 precursors, its temperatures of decomposition were a mean 219 K from the published ones (42% of the absolute temperature; +162 K with its sign), or 120 K (23%; +40 K) if their carbon can become graphite, against 85 K for guessing their median. Many of the published ones are only upper bounds, and one is disputed. On the old cases, which are no test of the changes, it grew the metal in 19 of the 24 that did (RPBE in 4, and rev-vdW-DF2 in 2 if every adsorbate crowds every other), and wrongly in 3 of the 11 that didn't. It was off by 78 K (16%; +58 K) in 18 lowest reported temperatures of growth, against 47 K for guessing, and by 267 K (50%; +255 K) in 8 of decomposition, or 126 K (24%; +37 K) with graphite, against 86 K. Temperatures outside 50 to 650 °C count as those ends, and without graphite 9 of the 15 precursors didn't decompose below 650 °C. Most of the processes that grew the metal burn the ligands of Ru, Rh or Ir, and none confirms the model's growth from a chloride, or of a silicide or an aluminide. The model also missed our pass mark on published processes for Co, Cu, Ni, Pt, W and four nitrides, with no silicide or aluminide among them. They were listed beforehand, but the model was then changed after runs on closely related cycles, and a few weren't calculated. In rev-vdW-DF2 it grew the metal in 13 of 15 that did (7 if every adsorbate crowds every other, and 4 in RPBE), though two of those were only a Cu precursor's own decomposition. The count stayed at 13 until more of nitrogen's steps were added, which made it 14, but that came after these results had been seen, so the gain is no test. It grew the metal in just 2 of 12 more that had been set aside as poorer tests. It grew a conducting nitride in 2 of 10 that did, and only from 450 °C. Of 28 that gave an oxide, another nitride or nothing, it wrongly grew the conductor in 11 (4 with that crowding), and nothing in 14. With O₂ or O₃ as the only co-reactant, all 12 processes of Co, Cu, Ni and W really gave oxides, but it gave the metal in 7. It was off by a mean 122 K (23% of the absolute temperature; +89 K with its sign) in 11 lowest reported temperatures of growth, most of all on the nitrides, against 79 K for guessing their median. In 11 temperatures of decomposition, many only bounds and none on Cu or Ni, it was off by 264 K (51%; +264 K), or 135 K (26%; +84 K) with graphite, against 66 K. Those figures count as 650 °C the 2 that didn't grow below that, and the 7 that didn't decompose (1 with graphite)."], "members": [{"member": "Mo((CH3)3CN)2(N(CH3)2)2", "note": "None up to 923 K in rev-vdW-DF2, r²SCAN+rVV10, optB88-vdW and RPBE. In the model all sites are alike, and each fragment and top has the best place that was found, so on this face every site can act as the step's edge, and the terraces have no paths of their own. The precursor's carbon has no sink in the model's main runs, so any that stays shuts the face, and limits the growth by assumption. A lack of deposition by the precursor alone, or a window's upper end, is therefore no sign that it's stable. In the other limit, if its carbon can also become graphite with no barrier, which may be too easy, the precursor alone first goes on depositing at 325 °C in rev-vdW-DF2. Only bare C atoms and chains become graphite, so any other fragments can jam the face, and delay that by over 100 K. Near or below the simulated amounts of C*, DFT's layers rebuild the face or react, so their saturation is unsure, and a real face may go on reacting."}, {"member": "Mo(N(CH3)2)4", "note": "None up to 923 K in rev-vdW-DF2, r²SCAN+rVV10, optB88-vdW and RPBE. In the model all sites are alike, and each fragment and top has the best place that was found, so on this face every site can act as the step's edge, and the terraces have no paths of their own. The precursor's carbon has no sink in the model's main runs, so any that stays shuts the face, and limits the growth by assumption. A lack of deposition by the precursor alone, or a window's upper end, is therefore no sign that it's stable. In the other limit, if its carbon can also become graphite with no barrier, which may be too easy, the precursor alone first goes on depositing at 300 °C in rev-vdW-DF2. Only bare C atoms and chains become graphite, so any other fragments can jam the face, and delay that by over 100 K. Near or below the simulated amounts of C*, DFT's layers rebuild the face or react, so their saturation is unsure, and a real face may go on reacting."}, {"member": "MoCl4", "note": "None up to 923 K in rev-vdW-DF2, r²SCAN+rVV10, optB88-vdW and RPBE. The cycles already deposit from 448 K in RPBE (solid C), and only the favouring of that solid keeps this from counting. How much of it would form wasn't calculated. In the model all sites are alike, and each fragment and top has the best place that was found, so on this face every site can act as the step's edge, and the terraces have no paths of their own. At 250 °C in RPBE the cycles don't settle, but swing, and their mean is given. Such swings need the model's uniform layer, and may not be real. Near or below the simulated amounts of C*, DFT's layers rebuild the face or react, so their saturation is unsure, and a real face may go on reacting."}, {"member": "MoCl5", "note": "None up to 923 K in rev-vdW-DF2, r²SCAN+rVV10, optB88-vdW and RPBE. In the model all sites are alike, and each fragment and top has the best place that was found, so on this face every site can act as the step's edge, and the terraces have no paths of their own. Up to 400 °C the film is etched as MoCl4 in only some functionals (400 °C in RPBE), so that may be their error. Near or below the simulated amounts of C*, DFT's layers rebuild the face or react, so their saturation is unsure, and a real face may go on reacting."}, {"member": "MoF6", "note": "None up to 923 K in rev-vdW-DF2, r²SCAN+rVV10, optB88-vdW and RPBE. The cycles already deposit from 323 K in r²SCAN+rVV10 (solid C) and 448 K in RPBE (solid C), and only the favouring of that solid keeps this from counting. How much of it would form wasn't calculated. In the model all sites are alike, and each fragment and top has the best place that was found, so on this face every site can act as the step's edge, and the terraces have no paths of their own. AlF or AlF3 or MoF4 leaves as fast as its vapour pressure in the model allows at 425 to 600 °C in r²SCAN+rVV10; 150 °C in optB88-vdW; 175 °C in RPBE. That rate is an upper bound, and the pressure can be several powers of ten off, so any etching, onset or end of growth there is unsure. At 350 °C in optB88-vdW the cycles don't settle, but swing, and their mean is given. Such swings need the model's uniform layer, and may not be real. Up to 400 °C the film is etched as MoF4 in only some functionals (350 to 400 °C in RPBE), so that may be their error. Near or below the simulated amounts of C*, DFT's layers rebuild the face or react, so their saturation is unsure, and a real face may go on reacting."}, {"member": "MoO2(acac)2", "note": "None up to 923 K in rev-vdW-DF2, r²SCAN+rVV10, optB88-vdW and RPBE. In the model all sites are alike, and each fragment and top has the best place that was found, so on this face every site can act as the step's edge, and the terraces have no paths of their own. As the precursor lands, a ligand already lets go of much of its hold on the metal, so its binding includes that, and its first barriers aren't those of the whole molecule. Whether a search finds such a form is partly chance, and can make similar precursors' binding differ by over 2 eV. The precursor's carbon has no sink in the model's main runs, so any that stays shuts the face, and limits the growth by assumption. A lack of deposition by the precursor alone, or a window's upper end, is therefore no sign that it's stable. In the other limit, if its carbon can also become graphite with no barrier, which may be too easy, the precursor alone first goes on depositing at 500 °C in rev-vdW-DF2. Only bare C atoms and chains become graphite, so any other fragments can jam the face, and delay that by over 100 K. Near or below the simulated amounts of C*, DFT's layers rebuild the face or react, so their saturation is unsure, and a real face may go on reacting."}, {"member": "MoO2Br2", "note": "None up to 923 K in rev-vdW-DF2, r²SCAN+rVV10, optB88-vdW and RPBE. The cycles already deposit from 523 K in rev-vdW-DF2 (solid C), 498 K in optB88-vdW (solid C) and 873 K in RPBE (solid Al2O3), and only the favouring of that solid keeps this from counting. How much of it would form wasn't calculated. In the model all sites are alike, and each fragment and top has the best place that was found, so on this face every site can act as the step's edge, and the terraces have no paths of their own. In rev-vdW-DF2 at 75 to 100 °C the cycles leave over 1.5 units of adsorbed oxide on each nm². It's crowded by its footprint, a rough rule on which the growth can depend strongly. Near or below the simulated amounts of C* and O*, DFT's layers rebuild the face or react, so their saturation is unsure, and a real face may go on reacting."}, {"member": "MoO2Cl2", "note": "None up to 923 K in rev-vdW-DF2, r²SCAN+rVV10 and optB88-vdW. The cycles already deposit from 923 K in rev-vdW-DF2 (solid Al2O3) and 773 K in RPBE (solid Al2O3), and only the favouring of that solid keeps this from counting. How much of it would form wasn't calculated. In the model all sites are alike, and each fragment and top has the best place that was found, so on this face every site can act as the step's edge, and the terraces have no paths of their own. MoO3 leaves as fast as its vapour pressure in the model allows at 650 °C in rev-vdW-DF2. That rate is an upper bound, and the pressure can be several powers of ten off, so any etching, onset or end of growth there is unsure. In rev-vdW-DF2 at 50 to 75 °C the cycles leave over 1.5 units of adsorbed oxide on each nm². It's crowded by its footprint, a rough rule on which the growth can depend strongly. Near or below the simulated amounts of C* and O*, DFT's layers rebuild the face or react, so their saturation is unsure, and a real face may go on reacting.", "RPBE": 848.0}, {"member": "MoO2I2", "note": "None up to 923 K in rev-vdW-DF2, r²SCAN+rVV10, optB88-vdW and RPBE. In RPBE it may lie at a temperature above 673 K whose equations couldn't be integrated. The cycles already deposit from 498 K in optB88-vdW (solid C), and only the favouring of that solid keeps this from counting. How much of it would form wasn't calculated. In the model all sites are alike, and each fragment and top has the best place that was found, so on this face every site can act as the step's edge, and the terraces have no paths of their own. MoO3 leaves as fast as its vapour pressure in the model allows at 650 °C in rev-vdW-DF2. That rate is an upper bound, and the pressure can be several powers of ten off, so any etching, onset or end of growth there is unsure. In rev-vdW-DF2 MoO2I2's dose is over 10,000 times its vapour pressure at 50 to 75 °C, so it would probably just condense there. The model doesn't let it, so any growth there may be false. In rev-vdW-DF2 at 50 to 150 °C the cycles leave over 1.5 units of adsorbed oxide on each nm². It's crowded by its footprint, a rough rule on which the growth can depend strongly. Near or below the simulated amounts of C* and O*, DFT's layers rebuild the face or react, so their saturation is unsure, and a real face may go on reacting."}, {"member": "MoOCl4", "note": "None up to 923 K in r²SCAN+rVV10, optB88-vdW and RPBE. With shared crowding, none. The cycles already deposit from 498 K in RPBE (solid C), and only the favouring of that solid keeps this from counting. How much of it would form wasn't calculated. At 350 °C rev-vdW-DF2 favours solid MoO2 after MoOCl4, by 0.39 eV an atom; and Al2O3 after Al(CH3)3, by 0.78 eV an atom. The model keeps such atoms on top, for another dose to remove, so a real film may be less pure, or that solid. In the model all sites are alike, and each fragment and top has the best place that was found, so on this face every site can act as the step's edge, and the terraces have no paths of their own. MoO3 leaves as fast as its vapour pressure in the model allows at 650 °C in rev-vdW-DF2. That rate is an upper bound, and the pressure can be several powers of ten off, so any etching, onset or end of growth there is unsure. At 300 °C in rev-vdW-DF2 the cycles don't settle, but swing, and their mean is given. Such swings need the model's uniform layer, and may not be real. Up to 400 °C the film is etched as MoOCl3 in only some functionals (325 to 400 °C in RPBE), so that may be their error. Near or below the simulated amounts of C* and O*, DFT's layers rebuild the face or react, so their saturation is unsure, and a real face may go on reacting.", "rev-vdW-DF2": 573.0}]}, {"quantity": "the lowest temperature at which one dose of the precursor by itself leaves a C atom a nm² in broken ligands, in K", "methods_and_checks": ["Our own mean-field simulations of thermal ALD on one face of the film, every 25 °C from 50 to 650 °C, with rate constants from plane-wave DFT: rev-vdW-DF2's structures and vibrations, and each functional's single points. Doses are 10 Pa of the precursor for 2 s and 100 Pa of each co-reactant for 10 s. optB88-vdW is close kin to rev-vdW-DF2, and RPBE has no dispersion, which can give a molecule a false barrier to landing. The model has only the film's own surface and buries free carbon only where a quantity says so, so it can miss the decomposition that ends a real window. It assumes that by-products never return, so that an uphill cycle can run, that a dose of Si or B limits itself, and that just one layer of a compound film can react in a cycle, and mixes freely. It also assumes that H and a co-reactant's own species don't crowd the precursor's, though in DFT's layers they do. Many windows rest on that, so a note gives rev-vdW-DF2's value with shared crowding where it differs. Each cycle has its own list of steps, whose choice can change a carbon-bearing precursor's growth hundreds of times, and decide whether there is any. A full layer can jam, since a step's products need their whole size in it, which can give a false lack of growth. Growth can be very sensitive to those sizes: making one residue 7% smaller cut one cycle's a hundredfold, and giving fragments that differ only in H their own sizes, in place of one, moved some onsets by over 200 K, in several functionals alike. Growth counts as the film's where it's near its composition, the precursor doesn't go on depositing with its residues, and no one foreign solid stays favoured, with over one atom a nm² of its foreign elements on the face, through all the doses (in unlimited growth, the precursor's) of the last cycle, or of most of the last ones where they swing. One usually is after some dose, so a real film may be impure. Growth doesn't count as self-limited where a longer dose of the precursor, or of a co-reactant with Al or Zn, was found to raise the deposit steeply, to several layers. All four functionals put every checked deposition from a halide, a carbonyl or RuO4 too far uphill, by about half of its enthalpy's mean size, so a lack of growth, or etching, may be false even where they agree. This model missed our pass mark against published processes (70% of each outcome right, and temperatures within 50 K, better than guessing their median and 75% in order). So did an earlier version, whose cases guided its changes. It ran at its own doses, on flat faces, and is fitted to no case, but wasn't built blind to any. Growth counted, self-limited or not, at any temperature that the paper tried, unless one foreign solid stayed favoured. The figures are rev-vdW-DF2's. Its new cases are too few for a pass. Of 6 processes that grew the metal, it grew it in 3, but all of those are just old cases with one more dose. In 6 that grew an oxide or a nitride, it grew no metal, but nothing else either. For 7 precursors, its temperatures of decomposition were a mean 219 K from the published ones (42% of the absolute temperature; +162 K with its sign), or 120 K (23%; +40 K) if their carbon can become graphite, against 85 K for guessing their median. Many of the published ones are only upper bounds, and one is disputed. On the old cases, which are no test of the changes, it grew the metal in 19 of the 24 that did (RPBE in 4, and rev-vdW-DF2 in 2 if every adsorbate crowds every other), and wrongly in 3 of the 11 that didn't. It was off by 78 K (16%; +58 K) in 18 lowest reported temperatures of growth, against 47 K for guessing, and by 267 K (50%; +255 K) in 8 of decomposition, or 126 K (24%; +37 K) with graphite, against 86 K. Temperatures outside 50 to 650 °C count as those ends, and without graphite 9 of the 15 precursors didn't decompose below 650 °C. Most of the processes that grew the metal burn the ligands of Ru, Rh or Ir, and none confirms the model's growth from a chloride, or of a silicide or an aluminide. The model also missed our pass mark on published processes for Co, Cu, Ni, Pt, W and four nitrides, with no silicide or aluminide among them. They were listed beforehand, but the model was then changed after runs on closely related cycles, and a few weren't calculated. In rev-vdW-DF2 it grew the metal in 13 of 15 that did (7 if every adsorbate crowds every other, and 4 in RPBE), though two of those were only a Cu precursor's own decomposition. The count stayed at 13 until more of nitrogen's steps were added, which made it 14, but that came after these results had been seen, so the gain is no test. It grew the metal in just 2 of 12 more that had been set aside as poorer tests. It grew a conducting nitride in 2 of 10 that did, and only from 450 °C. Of 28 that gave an oxide, another nitride or nothing, it wrongly grew the conductor in 11 (4 with that crowding), and nothing in 14. With O₂ or O₃ as the only co-reactant, all 12 processes of Co, Cu, Ni and W really gave oxides, but it gave the metal in 7. It was off by a mean 122 K (23% of the absolute temperature; +89 K with its sign) in 11 lowest reported temperatures of growth, most of all on the nitrides, against 79 K for guessing their median. In 11 temperatures of decomposition, many only bounds and none on Cu or Ni, it was off by 264 K (51%; +264 K), or 135 K (26%; +84 K) with graphite, against 66 K. Those figures count as 650 °C the 2 that didn't grow below that, and the 7 that didn't decompose (1 with graphite)."], "members": [{"member": "Mo((CH3)3CN)2(N(CH3)2)2", "note": "Perhaps lower in rev-vdW-DF2, r²SCAN+rVV10, optB88-vdW and RPBE. In the model all sites are alike, and each fragment and top has the best place that was found, so on this face every site can act as the step's edge, and the terraces have no paths of their own. The precursor's carbon has no sink in the model's main runs, so any that stays shuts the face, and limits the growth by assumption. A lack of deposition by the precursor alone, or a window's upper end, is therefore no sign that it's stable. In the other limit, if its carbon can also become graphite with no barrier, which may be too easy, the precursor alone first goes on depositing at 325 °C in rev-vdW-DF2. Only bare C atoms and chains become graphite, so any other fragments can jam the face, and delay that by over 100 K. Near or below the simulated amounts of C*, DFT's layers rebuild the face or react, so their saturation is unsure, and a real face may go on reacting.", "rev-vdW-DF2": 323.0, "r²SCAN+rVV10": 323.0, "optB88-vdW": 323.0, "RPBE": 323.0}, {"member": "Mo(N(CH3)2)4", "note": "Perhaps lower in rev-vdW-DF2, r²SCAN+rVV10, optB88-vdW and RPBE. In the model all sites are alike, and each fragment and top has the best place that was found, so on this face every site can act as the step's edge, and the terraces have no paths of their own. The precursor's carbon has no sink in the model's main runs, so any that stays shuts the face, and limits the growth by assumption. A lack of deposition by the precursor alone, or a window's upper end, is therefore no sign that it's stable. In the other limit, if its carbon can also become graphite with no barrier, which may be too easy, the precursor alone first goes on depositing at 300 °C in rev-vdW-DF2. Only bare C atoms and chains become graphite, so any other fragments can jam the face, and delay that by over 100 K. Near or below the simulated amounts of C*, DFT's layers rebuild the face or react, so their saturation is unsure, and a real face may go on reacting.", "rev-vdW-DF2": 323.0, "r²SCAN+rVV10": 323.0, "optB88-vdW": 323.0, "RPBE": 323.0}, {"member": "MoO2(acac)2", "note": "Perhaps lower in rev-vdW-DF2, r²SCAN+rVV10, optB88-vdW and RPBE. In the model all sites are alike, and each fragment and top has the best place that was found, so on this face every site can act as the step's edge, and the terraces have no paths of their own. As the precursor lands, a ligand already lets go of much of its hold on the metal, so its binding includes that, and its first barriers aren't those of the whole molecule. Whether a search finds such a form is partly chance, and can make similar precursors' binding differ by over 2 eV. The precursor's carbon has no sink in the model's main runs, so any that stays shuts the face, and limits the growth by assumption. A lack of deposition by the precursor alone, or a window's upper end, is therefore no sign that it's stable. In the other limit, if its carbon can also become graphite with no barrier, which may be too easy, the precursor alone first goes on depositing at 500 °C in rev-vdW-DF2. Only bare C atoms and chains become graphite, so any other fragments can jam the face, and delay that by over 100 K. Near or below the simulated amounts of C*, DFT's layers rebuild the face or react, so their saturation is unsure, and a real face may go on reacting.", "rev-vdW-DF2": 323.0, "r²SCAN+rVV10": 323.0, "optB88-vdW": 323.0, "RPBE": 323.0}], "agreement": {"margin": 25.0, "all methods but RPBE": {"on_each_member's_sign": {"agree": 3, "disagree": 0}, "on_each_pair's_order": {"agree": 0, "disagree": 0, "too_close_to_tell": 3}}, "all methods": {"on_each_member's_sign": {"agree": 3, "disagree": 0}, "on_each_pair's_order": {"agree": 0, "disagree": 0, "too_close_to_tell": 3}}, "r²SCAN+rVV10 against rev-vdW-DF2": {"on_each_member's_sign": {"agree": 3, "disagree": 0}, "on_each_pair's_order": {"agree": 0, "disagree": 0, "too_close_to_tell": 3}, "mean_difference": 0.0, "mean_absolute_difference_as_percent_of_the_mean_size": 0.0, "mean_absolute_difference_in_changes_between_members_as_percent_of_their_mean_size": null}, "optB88-vdW against rev-vdW-DF2": {"on_each_member's_sign": {"agree": 3, "disagree": 0}, "on_each_pair's_order": {"agree": 0, "disagree": 0, "too_close_to_tell": 3}, "mean_difference": 0.0, "mean_absolute_difference_as_percent_of_the_mean_size": 0.0, "mean_absolute_difference_in_changes_between_members_as_percent_of_their_mean_size": null}, "RPBE against rev-vdW-DF2": {"on_each_member's_sign": {"agree": 3, "disagree": 0}, "on_each_pair's_order": {"agree": 0, "disagree": 0, "too_close_to_tell": 3}, "mean_difference": 0.0, "mean_absolute_difference_as_percent_of_the_mean_size": 0.0, "mean_absolute_difference_in_changes_between_members_as_percent_of_their_mean_size": null}}}, {"quantity": "the lowest temperature at which the precursor by itself goes on depositing if its carbon can also become graphite with no barrier, in K", "methods_and_checks": ["Our own mean-field simulations of thermal ALD on one face of the film, every 25 °C from 50 to 650 °C, with rate constants from plane-wave DFT: rev-vdW-DF2's structures and vibrations, and each functional's single points. Doses are 10 Pa of the precursor for 2 s and 100 Pa of each co-reactant for 10 s. optB88-vdW is close kin to rev-vdW-DF2, and RPBE has no dispersion, which can give a molecule a false barrier to landing. The model has only the film's own surface and buries free carbon only where a quantity says so, so it can miss the decomposition that ends a real window. It assumes that by-products never return, so that an uphill cycle can run, that a dose of Si or B limits itself, and that just one layer of a compound film can react in a cycle, and mixes freely. It also assumes that H and a co-reactant's own species don't crowd the precursor's, though in DFT's layers they do. Many windows rest on that, so a note gives rev-vdW-DF2's value with shared crowding where it differs. Each cycle has its own list of steps, whose choice can change a carbon-bearing precursor's growth hundreds of times, and decide whether there is any. A full layer can jam, since a step's products need their whole size in it, which can give a false lack of growth. Growth can be very sensitive to those sizes: making one residue 7% smaller cut one cycle's a hundredfold, and giving fragments that differ only in H their own sizes, in place of one, moved some onsets by over 200 K, in several functionals alike. Growth counts as the film's where it's near its composition, the precursor doesn't go on depositing with its residues, and no one foreign solid stays favoured, with over one atom a nm² of its foreign elements on the face, through all the doses (in unlimited growth, the precursor's) of the last cycle, or of most of the last ones where they swing. One usually is after some dose, so a real film may be impure. Growth doesn't count as self-limited where a longer dose of the precursor, or of a co-reactant with Al or Zn, was found to raise the deposit steeply, to several layers. All four functionals put every checked deposition from a halide, a carbonyl or RuO4 too far uphill, by about half of its enthalpy's mean size, so a lack of growth, or etching, may be false even where they agree. This model missed our pass mark against published processes (70% of each outcome right, and temperatures within 50 K, better than guessing their median and 75% in order). So did an earlier version, whose cases guided its changes. It ran at its own doses, on flat faces, and is fitted to no case, but wasn't built blind to any. Growth counted, self-limited or not, at any temperature that the paper tried, unless one foreign solid stayed favoured. The figures are rev-vdW-DF2's. Its new cases are too few for a pass. Of 6 processes that grew the metal, it grew it in 3, but all of those are just old cases with one more dose. In 6 that grew an oxide or a nitride, it grew no metal, but nothing else either. For 7 precursors, its temperatures of decomposition were a mean 219 K from the published ones (42% of the absolute temperature; +162 K with its sign), or 120 K (23%; +40 K) if their carbon can become graphite, against 85 K for guessing their median. Many of the published ones are only upper bounds, and one is disputed. On the old cases, which are no test of the changes, it grew the metal in 19 of the 24 that did (RPBE in 4, and rev-vdW-DF2 in 2 if every adsorbate crowds every other), and wrongly in 3 of the 11 that didn't. It was off by 78 K (16%; +58 K) in 18 lowest reported temperatures of growth, against 47 K for guessing, and by 267 K (50%; +255 K) in 8 of decomposition, or 126 K (24%; +37 K) with graphite, against 86 K. Temperatures outside 50 to 650 °C count as those ends, and without graphite 9 of the 15 precursors didn't decompose below 650 °C. Most of the processes that grew the metal burn the ligands of Ru, Rh or Ir, and none confirms the model's growth from a chloride, or of a silicide or an aluminide. The model also missed our pass mark on published processes for Co, Cu, Ni, Pt, W and four nitrides, with no silicide or aluminide among them. They were listed beforehand, but the model was then changed after runs on closely related cycles, and a few weren't calculated. In rev-vdW-DF2 it grew the metal in 13 of 15 that did (7 if every adsorbate crowds every other, and 4 in RPBE), though two of those were only a Cu precursor's own decomposition. The count stayed at 13 until more of nitrogen's steps were added, which made it 14, but that came after these results had been seen, so the gain is no test. It grew the metal in just 2 of 12 more that had been set aside as poorer tests. It grew a conducting nitride in 2 of 10 that did, and only from 450 °C. Of 28 that gave an oxide, another nitride or nothing, it wrongly grew the conductor in 11 (4 with that crowding), and nothing in 14. With O₂ or O₃ as the only co-reactant, all 12 processes of Co, Cu, Ni and W really gave oxides, but it gave the metal in 7. It was off by a mean 122 K (23% of the absolute temperature; +89 K with its sign) in 11 lowest reported temperatures of growth, most of all on the nitrides, against 79 K for guessing their median. In 11 temperatures of decomposition, many only bounds and none on Cu or Ni, it was off by 264 K (51%; +264 K), or 135 K (26%; +84 K) with graphite, against 66 K. Those figures count as 650 °C the 2 that didn't grow below that, and the 7 that didn't decompose (1 with graphite)."], "members": [{"member": "Mo((CH3)3CN)2(N(CH3)2)2", "note": "No temperature can be given in RPBE. With shared crowding, 573 K. In the model all sites are alike, and each fragment and top has the best place that was found, so on this face every site can act as the step's edge, and the terraces have no paths of their own. The precursor's carbon has no sink in the model's main runs, so any that stays shuts the face, and limits the growth by assumption. A lack of deposition by the precursor alone, or a window's upper end, is therefore no sign that it's stable. In the other limit, if its carbon can also become graphite with no barrier, which may be too easy, the precursor alone first goes on depositing at 325 °C in rev-vdW-DF2. Only bare C atoms and chains become graphite, so any other fragments can jam the face, and delay that by over 100 K. Near or below the simulated amounts of C*, DFT's layers rebuild the face or react, so their saturation is unsure, and a real face may go on reacting.", "rev-vdW-DF2": 598.0, "r²SCAN+rVV10": 598.0, "optB88-vdW": 598.0}, {"member": "Mo(N(CH3)2)4", "note": "No temperature can be given in RPBE. With shared crowding, 323 K. In the model all sites are alike, and each fragment and top has the best place that was found, so on this face every site can act as the step's edge, and the terraces have no paths of their own. The precursor's carbon has no sink in the model's main runs, so any that stays shuts the face, and limits the growth by assumption. A lack of deposition by the precursor alone, or a window's upper end, is therefore no sign that it's stable. In the other limit, if its carbon can also become graphite with no barrier, which may be too easy, the precursor alone first goes on depositing at 300 °C in rev-vdW-DF2. Only bare C atoms and chains become graphite, so any other fragments can jam the face, and delay that by over 100 K. Near or below the simulated amounts of C*, DFT's layers rebuild the face or react, so their saturation is unsure, and a real face may go on reacting.", "rev-vdW-DF2": 573.0, "r²SCAN+rVV10": 573.0, "optB88-vdW": 573.0}, {"member": "MoO2(acac)2", "note": "In the model all sites are alike, and each fragment and top has the best place that was found, so on this face every site can act as the step's edge, and the terraces have no paths of their own. As the precursor lands, a ligand already lets go of much of its hold on the metal, so its binding includes that, and its first barriers aren't those of the whole molecule. Whether a search finds such a form is partly chance, and can make similar precursors' binding differ by over 2 eV. The precursor's carbon has no sink in the model's main runs, so any that stays shuts the face, and limits the growth by assumption. A lack of deposition by the precursor alone, or a window's upper end, is therefore no sign that it's stable. In the other limit, if its carbon can also become graphite with no barrier, which may be too easy, the precursor alone first goes on depositing at 500 °C in rev-vdW-DF2. Only bare C atoms and chains become graphite, so any other fragments can jam the face, and delay that by over 100 K. Near or below the simulated amounts of C*, DFT's layers rebuild the face or react, so their saturation is unsure, and a real face may go on reacting.", "rev-vdW-DF2": 773.0, "r²SCAN+rVV10": 823.0, "optB88-vdW": 773.0, "RPBE": 698.0}], "agreement": {"margin": 25.0, "all methods but RPBE": {"on_each_member's_sign": {"agree": 3, "disagree": 0}, "on_each_pair's_order": {"agree": 2, "disagree": 0, "too_close_to_tell": 1}}, "all methods": {"on_each_member's_sign": {"agree": 3, "disagree": 0}, "on_each_pair's_order": {"agree": 2, "disagree": 0, "too_close_to_tell": 1}}, "r²SCAN+rVV10 against rev-vdW-DF2": {"on_each_member's_sign": {"agree": 3, "disagree": 0}, "on_each_pair's_order": {"agree": 2, "disagree": 0, "too_close_to_tell": 1}, "mean_difference": 16.7, "mean_absolute_difference_as_percent_of_the_mean_size": 2.6, "mean_absolute_difference_in_changes_between_members_as_percent_of_their_mean_size": 25.0}, "optB88-vdW against rev-vdW-DF2": {"on_each_member's_sign": {"agree": 3, "disagree": 0}, "on_each_pair's_order": {"agree": 2, "disagree": 0, "too_close_to_tell": 1}, "mean_difference": 0.0, "mean_absolute_difference_as_percent_of_the_mean_size": 0.0, "mean_absolute_difference_in_changes_between_members_as_percent_of_their_mean_size": 0.0}}}, {"quantity": "the width of the film's window of self-limited growth up to 400 °C, in K (25 for each temperature in it)", "methods_and_checks": ["Our own mean-field simulations of thermal ALD on one face of the film, every 25 °C from 50 to 650 °C, with rate constants from plane-wave DFT: rev-vdW-DF2's structures and vibrations, and each functional's single points. Doses are 10 Pa of the precursor for 2 s and 100 Pa of each co-reactant for 10 s. optB88-vdW is close kin to rev-vdW-DF2, and RPBE has no dispersion, which can give a molecule a false barrier to landing. The model has only the film's own surface and buries free carbon only where a quantity says so, so it can miss the decomposition that ends a real window. It assumes that by-products never return, so that an uphill cycle can run, that a dose of Si or B limits itself, and that just one layer of a compound film can react in a cycle, and mixes freely. It also assumes that H and a co-reactant's own species don't crowd the precursor's, though in DFT's layers they do. Many windows rest on that, so a note gives rev-vdW-DF2's value with shared crowding where it differs. Each cycle has its own list of steps, whose choice can change a carbon-bearing precursor's growth hundreds of times, and decide whether there is any. A full layer can jam, since a step's products need their whole size in it, which can give a false lack of growth. Growth can be very sensitive to those sizes: making one residue 7% smaller cut one cycle's a hundredfold, and giving fragments that differ only in H their own sizes, in place of one, moved some onsets by over 200 K, in several functionals alike. Growth counts as the film's where it's near its composition, the precursor doesn't go on depositing with its residues, and no one foreign solid stays favoured, with over one atom a nm² of its foreign elements on the face, through all the doses (in unlimited growth, the precursor's) of the last cycle, or of most of the last ones where they swing. One usually is after some dose, so a real film may be impure. Growth doesn't count as self-limited where a longer dose of the precursor, or of a co-reactant with Al or Zn, was found to raise the deposit steeply, to several layers. All four functionals put every checked deposition from a halide, a carbonyl or RuO4 too far uphill, by about half of its enthalpy's mean size, so a lack of growth, or etching, may be false even where they agree. This model missed our pass mark against published processes (70% of each outcome right, and temperatures within 50 K, better than guessing their median and 75% in order). So did an earlier version, whose cases guided its changes. It ran at its own doses, on flat faces, and is fitted to no case, but wasn't built blind to any. Growth counted, self-limited or not, at any temperature that the paper tried, unless one foreign solid stayed favoured. The figures are rev-vdW-DF2's. Its new cases are too few for a pass. Of 6 processes that grew the metal, it grew it in 3, but all of those are just old cases with one more dose. In 6 that grew an oxide or a nitride, it grew no metal, but nothing else either. For 7 precursors, its temperatures of decomposition were a mean 219 K from the published ones (42% of the absolute temperature; +162 K with its sign), or 120 K (23%; +40 K) if their carbon can become graphite, against 85 K for guessing their median. Many of the published ones are only upper bounds, and one is disputed. On the old cases, which are no test of the changes, it grew the metal in 19 of the 24 that did (RPBE in 4, and rev-vdW-DF2 in 2 if every adsorbate crowds every other), and wrongly in 3 of the 11 that didn't. It was off by 78 K (16%; +58 K) in 18 lowest reported temperatures of growth, against 47 K for guessing, and by 267 K (50%; +255 K) in 8 of decomposition, or 126 K (24%; +37 K) with graphite, against 86 K. Temperatures outside 50 to 650 °C count as those ends, and without graphite 9 of the 15 precursors didn't decompose below 650 °C. Most of the processes that grew the metal burn the ligands of Ru, Rh or Ir, and none confirms the model's growth from a chloride, or of a silicide or an aluminide. The model also missed our pass mark on published processes for Co, Cu, Ni, Pt, W and four nitrides, with no silicide or aluminide among them. They were listed beforehand, but the model was then changed after runs on closely related cycles, and a few weren't calculated. In rev-vdW-DF2 it grew the metal in 13 of 15 that did (7 if every adsorbate crowds every other, and 4 in RPBE), though two of those were only a Cu precursor's own decomposition. The count stayed at 13 until more of nitrogen's steps were added, which made it 14, but that came after these results had been seen, so the gain is no test. It grew the metal in just 2 of 12 more that had been set aside as poorer tests. It grew a conducting nitride in 2 of 10 that did, and only from 450 °C. Of 28 that gave an oxide, another nitride or nothing, it wrongly grew the conductor in 11 (4 with that crowding), and nothing in 14. With O₂ or O₃ as the only co-reactant, all 12 processes of Co, Cu, Ni and W really gave oxides, but it gave the metal in 7. It was off by a mean 122 K (23% of the absolute temperature; +89 K with its sign) in 11 lowest reported temperatures of growth, most of all on the nitrides, against 79 K for guessing their median. In 11 temperatures of decomposition, many only bounds and none on Cu or Ni, it was off by 264 K (51%; +264 K), or 135 K (26%; +84 K) with graphite, against 66 K. Those figures count as 650 °C the 2 that didn't grow below that, and the 7 that didn't decompose (1 with graphite)."], "members": [{"member": "Mo((CH3)3CN)2(N(CH3)2)2", "note": "In the model all sites are alike, and each fragment and top has the best place that was found, so on this face every site can act as the step's edge, and the terraces have no paths of their own. The precursor's carbon has no sink in the model's main runs, so any that stays shuts the face, and limits the growth by assumption. A lack of deposition by the precursor alone, or a window's upper end, is therefore no sign that it's stable. In the other limit, if its carbon can also become graphite with no barrier, which may be too easy, the precursor alone first goes on depositing at 325 °C in rev-vdW-DF2. Only bare C atoms and chains become graphite, so any other fragments can jam the face, and delay that by over 100 K. Near or below the simulated amounts of C*, DFT's layers rebuild the face or react, so their saturation is unsure, and a real face may go on reacting.", "rev-vdW-DF2": 0.0, "r²SCAN+rVV10": 0.0, "optB88-vdW": 0.0, "RPBE": 0.0}, {"member": "Mo(N(CH3)2)4", "note": "In the model all sites are alike, and each fragment and top has the best place that was found, so on this face every site can act as the step's edge, and the terraces have no paths of their own. The precursor's carbon has no sink in the model's main runs, so any that stays shuts the face, and limits the growth by assumption. A lack of deposition by the precursor alone, or a window's upper end, is therefore no sign that it's stable. In the other limit, if its carbon can also become graphite with no barrier, which may be too easy, the precursor alone first goes on depositing at 300 °C in rev-vdW-DF2. Only bare C atoms and chains become graphite, so any other fragments can jam the face, and delay that by over 100 K. Near or below the simulated amounts of C*, DFT's layers rebuild the face or react, so their saturation is unsure, and a real face may go on reacting.", "rev-vdW-DF2": 0.0, "r²SCAN+rVV10": 0.0, "optB88-vdW": 0.0, "RPBE": 0.0}, {"member": "MoCl4", "note": "In the model all sites are alike, and each fragment and top has the best place that was found, so on this face every site can act as the step's edge, and the terraces have no paths of their own. At 250 °C in RPBE the cycles don't settle, but swing, and their mean is given. Such swings need the model's uniform layer, and may not be real. Near or below the simulated amounts of C*, DFT's layers rebuild the face or react, so their saturation is unsure, and a real face may go on reacting.", "rev-vdW-DF2": 0.0, "r²SCAN+rVV10": 0.0, "optB88-vdW": 0.0, "RPBE": 0.0}, {"member": "MoCl5", "note": "In the model all sites are alike, and each fragment and top has the best place that was found, so on this face every site can act as the step's edge, and the terraces have no paths of their own. Up to 400 °C the film is etched as MoCl4 in only some functionals (400 °C in RPBE), so that may be their error. Near or below the simulated amounts of C*, DFT's layers rebuild the face or react, so their saturation is unsure, and a real face may go on reacting.", "rev-vdW-DF2": 0.0, "r²SCAN+rVV10": 0.0, "optB88-vdW": 0.0, "RPBE": 0.0}, {"member": "MoF6", "note": "In the model all sites are alike, and each fragment and top has the best place that was found, so on this face every site can act as the step's edge, and the terraces have no paths of their own. AlF or AlF3 or MoF4 leaves as fast as its vapour pressure in the model allows at 425 to 600 °C in r²SCAN+rVV10; 150 °C in optB88-vdW; 175 °C in RPBE. That rate is an upper bound, and the pressure can be several powers of ten off, so any etching, onset or end of growth there is unsure. At 350 °C in optB88-vdW the cycles don't settle, but swing, and their mean is given. Such swings need the model's uniform layer, and may not be real. Up to 400 °C the film is etched as MoF4 in only some functionals (350 to 400 °C in RPBE), so that may be their error. Near or below the simulated amounts of C*, DFT's layers rebuild the face or react, so their saturation is unsure, and a real face may go on reacting.", "rev-vdW-DF2": 0.0, "r²SCAN+rVV10": 0.0, "optB88-vdW": 0.0, "RPBE": 0.0}, {"member": "MoO2(acac)2", "note": "In the model all sites are alike, and each fragment and top has the best place that was found, so on this face every site can act as the step's edge, and the terraces have no paths of their own. As the precursor lands, a ligand already lets go of much of its hold on the metal, so its binding includes that, and its first barriers aren't those of the whole molecule. Whether a search finds such a form is partly chance, and can make similar precursors' binding differ by over 2 eV. The precursor's carbon has no sink in the model's main runs, so any that stays shuts the face, and limits the growth by assumption. A lack of deposition by the precursor alone, or a window's upper end, is therefore no sign that it's stable. In the other limit, if its carbon can also become graphite with no barrier, which may be too easy, the precursor alone first goes on depositing at 500 °C in rev-vdW-DF2. Only bare C atoms and chains become graphite, so any other fragments can jam the face, and delay that by over 100 K. Near or below the simulated amounts of C*, DFT's layers rebuild the face or react, so their saturation is unsure, and a real face may go on reacting.", "rev-vdW-DF2": 0.0, "r²SCAN+rVV10": 0.0, "optB88-vdW": 0.0, "RPBE": 0.0}, {"member": "MoO2Br2", "note": "In the model all sites are alike, and each fragment and top has the best place that was found, so on this face every site can act as the step's edge, and the terraces have no paths of their own. In rev-vdW-DF2 at 75 to 100 °C the cycles leave over 1.5 units of adsorbed oxide on each nm². It's crowded by its footprint, a rough rule on which the growth can depend strongly. Near or below the simulated amounts of C* and O*, DFT's layers rebuild the face or react, so their saturation is unsure, and a real face may go on reacting.", "rev-vdW-DF2": 0.0, "r²SCAN+rVV10": 0.0, "optB88-vdW": 0.0, "RPBE": 0.0}, {"member": "MoO2Cl2", "note": "In the model all sites are alike, and each fragment and top has the best place that was found, so on this face every site can act as the step's edge, and the terraces have no paths of their own. MoO3 leaves as fast as its vapour pressure in the model allows at 650 °C in rev-vdW-DF2. That rate is an upper bound, and the pressure can be several powers of ten off, so any etching, onset or end of growth there is unsure. In rev-vdW-DF2 at 50 to 75 °C the cycles leave over 1.5 units of adsorbed oxide on each nm². It's crowded by its footprint, a rough rule on which the growth can depend strongly. Near or below the simulated amounts of C* and O*, DFT's layers rebuild the face or react, so their saturation is unsure, and a real face may go on reacting.", "rev-vdW-DF2": 0.0, "r²SCAN+rVV10": 0.0, "optB88-vdW": 0.0, "RPBE": 0.0}, {"member": "MoO2I2", "note": "In the model all sites are alike, and each fragment and top has the best place that was found, so on this face every site can act as the step's edge, and the terraces have no paths of their own. MoO3 leaves as fast as its vapour pressure in the model allows at 650 °C in rev-vdW-DF2. That rate is an upper bound, and the pressure can be several powers of ten off, so any etching, onset or end of growth there is unsure. In rev-vdW-DF2 MoO2I2's dose is over 10,000 times its vapour pressure at 50 to 75 °C, so it would probably just condense there. The model doesn't let it, so any growth there may be false. In rev-vdW-DF2 at 50 to 150 °C the cycles leave over 1.5 units of adsorbed oxide on each nm². It's crowded by its footprint, a rough rule on which the growth can depend strongly. Near or below the simulated amounts of C* and O*, DFT's layers rebuild the face or react, so their saturation is unsure, and a real face may go on reacting.", "rev-vdW-DF2": 0.0, "r²SCAN+rVV10": 0.0, "optB88-vdW": 0.0, "RPBE": 0.0}, {"member": "MoOCl4", "note": "With shared crowding, 0 K. At 350 °C rev-vdW-DF2 favours solid MoO2 after MoOCl4, by 0.39 eV an atom; and Al2O3 after Al(CH3)3, by 0.78 eV an atom. The model keeps such atoms on top, for another dose to remove, so a real film may be less pure, or that solid. In the model all sites are alike, and each fragment and top has the best place that was found, so on this face every site can act as the step's edge, and the terraces have no paths of their own. MoO3 leaves as fast as its vapour pressure in the model allows at 650 °C in rev-vdW-DF2. That rate is an upper bound, and the pressure can be several powers of ten off, so any etching, onset or end of growth there is unsure. At 300 °C in rev-vdW-DF2 the cycles don't settle, but swing, and their mean is given. Such swings need the model's uniform layer, and may not be real. Up to 400 °C the film is etched as MoOCl3 in only some functionals (325 to 400 °C in RPBE), so that may be their error. Near or below the simulated amounts of C* and O*, DFT's layers rebuild the face or react, so their saturation is unsure, and a real face may go on reacting.", "rev-vdW-DF2": 125.0, "r²SCAN+rVV10": 0.0, "optB88-vdW": 0.0, "RPBE": 0.0}], "agreement": {"margin": 25.0, "all methods but RPBE": {"on_each_member's_sign": {"agree": 0, "disagree": 0, "too_close_to_tell": 10}, "on_each_pair's_order": {"agree": 0, "disagree": 0, "too_close_to_tell": 45}}, "all methods": {"on_each_member's_sign": {"agree": 0, "disagree": 0, "too_close_to_tell": 10}, "on_each_pair's_order": {"agree": 0, "disagree": 0, "too_close_to_tell": 45}}, "r²SCAN+rVV10 against rev-vdW-DF2": {"on_each_member's_sign": {"agree": 0, "disagree": 0, "too_close_to_tell": 10}, "on_each_pair's_order": {"agree": 0, "disagree": 0, "too_close_to_tell": 45}, "mean_difference": -12.5, "mean_absolute_difference_as_percent_of_the_mean_size": null, "mean_absolute_difference_in_changes_between_members_as_percent_of_their_mean_size": null}, "optB88-vdW against rev-vdW-DF2": {"on_each_member's_sign": {"agree": 0, "disagree": 0, "too_close_to_tell": 10}, "on_each_pair's_order": {"agree": 0, "disagree": 0, "too_close_to_tell": 45}, "mean_difference": -12.5, "mean_absolute_difference_as_percent_of_the_mean_size": null, "mean_absolute_difference_in_changes_between_members_as_percent_of_their_mean_size": null}, "RPBE against rev-vdW-DF2": {"on_each_member's_sign": {"agree": 0, "disagree": 0, "too_close_to_tell": 10}, "on_each_pair's_order": {"agree": 0, "disagree": 0, "too_close_to_tell": 45}, "mean_difference": -12.5, "mean_absolute_difference_as_percent_of_the_mean_size": null, "mean_absolute_difference_in_changes_between_members_as_percent_of_their_mean_size": null}}}]}